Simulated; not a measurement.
{"formula": "Eu3AsSe2", "space_group": "Immm", "property": "plasma frequency and Fermi velocity", "method": {"name": "r²SCAN+rVV10", "program": "The DFT code and BoltzTraP2 26.3.1", "known_error": "In our tests on 28 metals, its plasma frequencies missed the measured ones by 13% in the median and were mostly too high, most of all in the magnets Fe and FeSn, at 1.7 and 2.6 times the measured."}, "notes": ["BoltzTraP2 interpolated the bands from 560 irreducible k-points. The sums over the Fermi surface are at 300 K, without spin–orbit coupling. The plasma frequency is Drude's, unscreened. All electrons are taken to have one mean free path λ, which isn't calculated. Correlations that make electrons heavier are left out.", "These are the figures of the magnetic order that is given, and can change much with that order.", "The remaining notes are on the crystal's structure and ground state.", "r²SCAN can make the volume of a compound of divalent Eu 5% too small."], "caution": "Some of these results are doubtful; see the notes after them.", "structure": {"cell": {"a": 4.274, "b": 6.048, "c": 12.882}, "sites": [["Eu", "2a", 0, 0, 0], ["Eu", "4i", 0, 0, 0.3374], ["As", "2d", 0.5, 0, 0.5], ["Se", "4j", 0.5, 0, 0.1681]], "relaxed_in": "r²SCAN+rVV10", "starting_structure": "a guess, made by putting other elements into another crystal's structure, and relaxing or resizing it with learned potentials"}, "values": {"plasma_frequency_eV": 1.53, "rms_fermi_velocity_1e5_m_per_s": 1.46, "resistivity_times_mean_free_path_1e-16_ohm_m2": 32.4, "lowest_plasma_frequency_eV": 1.3, "highest_plasma_frequency_eV": 1.75, "resistivity_times_mean_free_path_along_best_axis_1e-16_ohm_m2": 25.9, "resistivity_times_mean_free_path_along_worst_axis_1e-16_ohm_m2": 43.7, "spin_polarisation_of_current_percent": 100}, "ground_state": {"method": "r²SCAN+rVV10", "program": "dft", "energy_above_hull_meV_per_atom": 0, "magnetic_order": "ferromagnetic"}, "notes_on_the_results": {"notes": ["The plasma frequency is 1.75 eV along b, 1.51 along a and 1.30 along c, with a root mean square of 1.53.", "The resistivity times λ is 25.9 × 10⁻¹⁶ Ω m² along b, 32.2 along a and 43.7 along c, with a harmonic mean of 32.4.", "The mean plasma frequency is 1.53 eV for the majority spin and 0.00 eV for the minority spin, which add in squares. In these sums the two spins have 1.18 and 0.00 states per eV and atom. With one relaxation time, the current's spin polarisation is 100%, in favour of the majority spin.", "r²SCAN+rVV10 puts europium's filled 4f states too high, so the real crystal may be a semiconductor, with no Fermi surface.", "The remaining notes are on the crystal's structure and ground state.", "r²SCAN puts europium's filled 4f states too high, which often closes a gap, and then makes its magnetic order unreliable. In that functional the crystal's electrons nearly fill whole bands, so the real one may well be a semiconductor.", "r²SCAN+rVV10 can choose the wrong magnetic order in a metal."]}, "run_times": {"this_property": ["r²SCAN+rVV10 single point with band energies, 5 runs (6 atoms, 576 k-points, spin-polarised): from 24 s (bands at 192 k-points) to 52 s (bands at 320 k-points) on 16 vCPUs (Intel Xeon), summing to 3.1 min.", "BoltzTraP2, band interpolation and Boltzmann transport, 3 runs (6 atoms, 23 bands): from 6 s (93 irreducible k-points) to 8 s (560 irreducible k-points) on 4 vCPUs (Intel Xeon), summing to 20 s.", "Together these used 51 vCPU-minutes."]}}